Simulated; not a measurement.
{"material": "P6₃/mmc Pm(0001) on Fm-3m MgS(100)", "family": "metals on semiconductors and insulators", "design": {"substrate": "MgS", "film": "Pm", "fit": 1}, "method": "One abrupt interface between two stoichiometric slabs in vacuum, at 0 K, with the film strained to the substrate. Indices are on the axes of each space group's standard setting. Each crystal was relaxed beforehand in r²SCAN+rVV10 in VASP. The learned potential PET-MAD ranked its faces and endings, and with D3 chose the arrangement, and but for magnetic metals and some other magnets set the film's thinning and inner displacements and each slab's far face, which DFT holds as they are. r²SCAN+rVV10 in our DFT code (PAW, 480 eV, dipole correction) relaxed up to 6 Å on each side of the interface, and the same atoms of each slab alone, for up to three pairs of endings. The values are those of the pair with the highest work of separation less the cost of its two cuts, which is the potential's less what the bare slabs gain in DFT. Band edges are those of the unstrained bulk crystals in HSE06, plus any spin–orbit shift from r²SCAN in VASP, lined up by the atoms' potentials in each slab's middle, and followed to the interface along any field there.", "check_against_measurements": {"summary": "The barriers were compared with published measurements on 249 pairs, whatever face was measured and with a pair's two barriers related by its measured gap, and were 0.45 eV off for electrons and 0.53 for holes (root mean square), with the largest misses on wide gaps. Their differences between two substrates under one metal beat predicting none, though for electrons only narrowly without the gaps of over 5 eV, but those between two metals on one substrate didn't: they were 0.44 eV off against 0.38, though 70% of those measured at 0.2 eV or more had the right sign. The works were compared with those of 62 pairs, mostly from liquid drops on ceramics or glass and then raised by 28% (the median by which the solid metals' calculated surface energies exceed their liquids' measured surface tensions), and were 0.76 J/m² too high on average, most of all on nitrides, SiC and diamond, and their differences were worse than predicting none (1.04 against 0.54 J/m²). The dipole is unchecked. Where two metals' barriers were calculated to differ by 0.65 eV or more, the measured difference was typically a third of that, so a ranking of metals is the calculation's, and may not hold in real contacts. The 25 electron barriers that were calculated at 0.6 eV or less, with 1.5 eV or more for holes, were 0.5 eV too low on average. About a fifth of the library was added after this comparison: most of its magnets, ordered alloys and semimetals, every crystal of over 24 atoms, and those with Pr, Nd or a noble gas. Eleven electron barriers with those metals, seven of them Cr's, were then 0.77 eV off, or 0.43 without Cr on BN, which was 2.2 eV too low. Three more were stopped unfinished.", "properties": {"electron barrier": {"bar": "missed, with an error in a change of substrate of 0.63 eV, against a bar of 0.40 and 1.31 for predicting no change", "least_change_taken_as_resolved": "0.65 eV"}, "hole barrier": {"bar": "missed, with an error in a change of substrate of 0.80 eV, against a bar of 0.40 and 1.71 for predicting no change", "least_change_taken_as_resolved": "0.8 eV"}}, "failed": {"a barrier's change between two metals on one substrate": "an error of 0.44 eV, against a bar of 0.40 and 0.38 for predicting no change", "work of separation": "an error in a change of 1.04 J/m², against a bar of 0.45 and 0.54 for predicting no change"}}, "known_limit": "Against measurements of liquid metals on crystals with a gap, this method's works of separation did worse than predicting no change. They are those of ideal, clean faces, and can be many times the measured ones, above all on diamond, SiC and nitrides. Our DFT code often warns that a k-mesh, which is shifted off Γ, lacks the crystal's symmetry. For 107 bulk crystals with that warning, the HSE06 gaps were within 0.1 eV of VASP's. Its effect on the slabs is untested.", "warnings": ["The 4f electrons of Pm are held in the core, as for a trivalent atom, by pslibrary's PAW files with an added f projector that was set by agreement with VASP.", "Nothing tests how far the two crystals would react in time, or whether this interface could be grown. Other faces, endings or oxygen contents can give very different values."], "substrate": {"formula": "MgS", "space_group": "Fm-3m", "lattice_lengths_A": [5.18, 5.18, 5.18], "face": "(100)", "cells_in_the_ending": 1, "outer_planes_before_relaxing": "MgS, MgS at 2.6 Å", "on_the_relaxed_bare_face": "each element's outermost atom lies at a depth of 0.0 Å for S and 0.2 Å for Mg", "hse06_gap_eV": 3.83, "r2scan_rvv10_gap_without_spin_orbit_coupling_eV": 3.46, "spin_orbit_coupling_included": false, "bare_ionisation_energy_eV": 6.0, "bare_electron_affinity_eV": 2.16}, "film": {"formula": "Pm", "space_group": "P6_3/mmc", "lattice_lengths_A": [3.66, 3.66, 11.747], "face": "(0001)", "cells_in_the_ending": 1, "outer_planes_before_relaxing": "Pm, Pm at 2.9 Å", "note": "The lattice lengths are the unstrained crystal's, and the bare levels the strained film's.", "bare_work_function_eV": 3.39}, "fit": "6 cells of Pm(0001) on 5 of MgS(100), with [11-20] along [011], in 67.1 Å² and 94 atoms; the film is strained by +0.1% and −3.7% in the plane and +2.7% along its normal", "values": {"electron_barrier_eV": 0.33, "hole_barrier_eV": 3.5, "work_of_separation_J_per_m2": 1.13, "shortest_distance_across_A": 2.8, "interface_dipole_eV": 0.89}, "standard_errors": {}, "definitions": {"electron_barrier_eV": "The substrate's conduction edge less the Fermi level.", "hole_barrier_eV": "The Fermi level less the substrate's valence edge.", "work_of_separation_J_per_m2": "The energy to part the interface into two relaxed slabs, with the film still strained.", "shortest_distance_across_A": "The shortest distance between an atom of the substrate and one of the film.", "interface_dipole_eV": "How far joining raises the film's levels against the substrate's, from where a common vacuum level puts them."}, "search": ["the learned potential PET-MAD, with D3's dispersion, relaxed 32 placings, and has a work of separation of 1.19 J/m² for this one", "MgS ends, before relaxing and in one cell of its face, in MgS, MgS at 2.6 Å", "Pm ends, before relaxing and in one cell of its face, in Pm, Pm at 2.9 Å", "the potential has no spin, and was given La in place of Pm"], "other_endings": [], "bonding": "shortest distance across 2.80 Å (Pm–S, the film's atom first); contacts within 1.17 times their covalent radii and 0.7 Å of both atoms' shortest: Pm–S 14.9 per nm² at 2.80–3.47 Å, Pm–Mg 13.4 per nm² at 3.18–3.76 Å", "structure": {"cell_A": [[3.663, 0.0, 0.0], [0.0, 18.315, 0.0], [0.0, 0.0, 40.96]], "symbols": "Mg S Mg S Mg S Mg S Mg S Mg S Mg S Mg S Mg S Mg S Mg S Mg S Mg S Mg S Mg S Mg S Mg S Mg S Mg S Mg S Mg S Mg S Mg S Mg S Mg S Mg S Mg S Mg S Mg S Mg S Mg S Mg S Mg S Mg S Mg S Pm Pm Pm Pm Pm Pm Pm Pm Pm Pm Pm Pm Pm Pm Pm Pm Pm Pm Pm Pm Pm Pm Pm Pm", "substrate_atoms": 70, "positions_from_the_learned_potential_A": [[3.66, 3.66, 6.98], [1.83, 1.83, 6.8], [1.83, 1.83, 9.41], [3.66, 3.66, 9.49], [0.0, 0.0, 12.05], [1.83, 1.83, 12.05], [1.83, 1.83, 14.64], [3.66, 0.0, 14.64], [0.0, 0.0, 17.23], [1.83, 1.83, 17.23], [1.82, 1.84, 19.81], [3.66, 18.31, 19.82], [3.61, 0.01, 22.26], [1.81, 1.8, 22.56], [3.66, 7.32, 6.98], [1.83, 5.49, 6.8], [1.83, 5.49, 9.41], [3.66, 7.32, 9.49], [0.0, 3.66, 12.05], [1.83, 5.49, 12.05], [1.83, 5.49, 14.64], [3.66, 3.66, 14.64], [0.0, 3.66, 17.23], [1.83, 5.49, 17.23], [1.83, 5.49, 19.77], [3.66, 3.68, 19.9], [0.01, 3.68, 22.39], [1.86, 5.5, 22.74], [3.66, 10.99, 6.98], [1.83, 9.15, 6.8], [1.83, 9.16, 9.41], [3.66, 10.99, 9.49], [0.0, 7.33, 12.05], [1.83, 9.16, 12.05], [1.83, 9.16, 14.64], [3.66, 7.33, 14.64], [0.0, 7.33, 17.23], [1.83, 9.16, 17.23], [1.83, 9.16, 19.75], [3.66, 7.28, 19.84], [3.65, 7.4, 22.33], [1.82, 9.16, 22.3], [3.66, 14.65, 6.98], [1.83, 12.82, 6.8], [1.83, 12.82, 9.41], [3.66, 14.65, 9.49], [0.0, 10.99, 12.05], [1.83, 12.82, 12.05], [1.83, 12.82, 14.64], [3.66, 10.99, 14.64], [0.0, 10.99, 17.23], [1.83, 12.82, 17.23], [1.84, 12.83, 19.77], [0.0, 11.03, 19.84], [3.65, 10.92, 22.32], [1.9, 12.82, 22.74], [3.66, 18.31, 6.98], [1.83, 16.48, 6.8], [1.83, 16.48, 9.41], [3.66, 18.31, 9.49], [0.0, 14.65, 12.05], [1.83, 16.48, 12.05], [1.83, 16.48, 14.64], [3.66, 14.65, 14.64], [0.0, 14.65, 17.23], [1.83, 16.48, 17.23], [1.83, 16.48, 19.8], [0.0, 14.64, 19.91], [0.06, 14.65, 22.4], [1.83, 16.52, 22.57], [2.48, 7.08, 34.16], [2.49, 9.09, 31.27], [0.98, 8.59, 28.04], [1.77, 9.15, 25.17], [0.65, 4.02, 34.16], [0.66, 6.04, 31.27], [2.81, 5.47, 28.14], [0.19, 5.93, 25.32], [2.48, 0.97, 34.16], [2.49, 2.98, 31.27], [0.59, 2.28, 28.15], [1.89, 3.15, 25.33], [0.65, 16.23, 34.16], [0.66, 18.24, 31.27], [3.18, 17.62, 28.23], [1.62, 0.01, 25.19], [2.48, 13.18, 34.16], [2.49, 15.19, 31.27], [1.1, 14.7, 28.16], [2.02, 15.26, 25.34], [0.65, 10.13, 34.16], [0.66, 12.14, 31.27], [2.84, 11.56, 28.04], [0.28, 12.38, 25.31]], "relaxed_positions_A": [[3.66, 3.66, 6.98], [1.83, 1.83, 6.8], [1.83, 1.83, 9.41], [3.66, 3.66, 9.49], [0.0, 0.0, 12.05], [1.83, 1.83, 12.05], [1.83, 1.83, 14.64], [3.66, 0.0, 14.64], [0.0, 0.0, 17.23], [1.83, 1.83, 17.23], [1.83, 1.87, 19.83], [3.66, 18.29, 19.76], [3.65, 0.05, 22.19], [1.83, 1.79, 22.41], [3.66, 7.32, 6.98], [1.83, 5.49, 6.8], [1.83, 5.49, 9.41], [3.66, 7.32, 9.49], [0.0, 3.66, 12.05], [1.83, 5.49, 12.05], [1.83, 5.49, 14.64], [3.66, 3.66, 14.64], [0.0, 3.66, 17.23], [1.83, 5.49, 17.23], [1.83, 5.5, 19.88], [3.66, 3.68, 19.85], [-0.0, 3.66, 22.42], [1.83, 5.5, 22.62], [3.66, 10.99, 6.98], [1.83, 9.15, 6.8], [1.83, 9.16, 9.41], [3.66, 10.99, 9.49], [0.0, 7.33, 12.05], [1.83, 9.16, 12.05], [1.83, 9.16, 14.64], [3.66, 7.33, 14.64], [0.0, 7.33, 17.23], [1.83, 9.16, 17.23], [1.83, 9.15, 19.76], [3.66, 7.29, 19.79], [3.67, 7.39, 22.36], [1.83, 9.14, 22.22], [3.66, 14.65, 6.98], [1.83, 12.82, 6.8], [1.83, 12.82, 9.41], [3.66, 14.65, 9.49], [0.0, 10.99, 12.05], [1.83, 12.82, 12.05], [1.83, 12.82, 14.64], [3.66, 10.99, 14.64], [0.0, 10.99, 17.23], [1.83, 12.82, 17.23], [1.83, 12.82, 19.94], [0.0, 11.04, 19.8], [3.66, 10.87, 22.35], [1.83, 12.78, 22.71], [3.66, 18.31, 6.98], [1.83, 16.48, 6.8], [1.83, 16.48, 9.41], [3.66, 18.31, 9.49], [0.0, 14.65, 12.05], [1.83, 16.48, 12.05], [1.83, 16.48, 14.64], [3.66, 14.65, 14.64], [0.0, 14.65, 17.23], [1.83, 16.48, 17.23], [1.83, 16.47, 19.89], [0.0, 14.67, 19.96], [-0.0, 14.64, 22.56], [1.83, 16.62, 22.71], [1.8, 6.76, 34.09], [1.81, 8.77, 31.19], [-0.0, 7.99, 28.19], [1.84, 9.01, 25.01], [-0.03, 3.7, 34.09], [-0.02, 5.71, 31.19], [1.82, 4.91, 28.13], [-0.02, 5.73, 25.18], [1.8, 0.65, 34.09], [1.81, 2.66, 31.19], [-0.02, 1.86, 28.18], [1.83, 2.73, 25.2], [-0.03, 15.91, 34.09], [-0.02, 17.92, 31.19], [1.81, 17.16, 28.16], [-0.04, -0.44, 25.35], [1.8, 12.86, 34.09], [1.81, 14.87, 31.19], [-0.03, 14.11, 28.25], [1.83, 14.98, 25.31], [-0.03, 9.81, 34.09], [-0.02, 11.82, 31.19], [1.84, 11.04, 28.17], [0.03, 12.06, 25.3]], "largest_force_eV_per_A": 0.078}, "run_times": ["structure search with the learned potential PET-MAD and D3 (94 atoms): 154 s on 16 vCPUs (AMD EPYC).", "r²SCAN+rVV10 potentials and edges of a bulk crystal in our DFT code (2 atoms): 3 s on 16 vCPUs (AMD EPYC).", "HSE06 band edges of a bulk crystal in our DFT code (2 atoms): 4 s on 16 vCPUs (AMD EPYC).", "r²SCAN+rVV10 relaxation of a slab in our DFT code, 3 runs (70 to 94 atoms): 99 to 1,612 s each on 16 vCPUs (Intel Xeon).", "r²SCAN+rVV10 single point of a slab in our DFT code, 2 runs (70 to 94 atoms): 156 to 322 s each on 16 vCPUs (Intel Xeon).", "r²SCAN+rVV10 relaxation of a slab in our DFT code (24 atoms): 502 s on 16 vCPUs (Intel Xeon).", "r²SCAN+rVV10 single point of a slab in our DFT code (24 atoms): 152 s on 16 vCPUs (Intel Xeon)."]}